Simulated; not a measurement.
{"property": "how strain changes a point defect's energies", "host": "β-Ga2O3", "formula": "Ga2O3", "defect": "C on a site of O", "symbol": "C_O", "method": "Plane-wave PAW DFT, in a supercell of 170 sites with one k-point away from Γ, Gaussian smearing of 0.01 eV and no symmetry, at 0 K and without vibrations, dispersion or spin–orbit coupling. Each charge starts from its own lowest site, structure and spin, which a search of many sites, rebonded shapes and random moves had found in r²SCAN and HSE06, without strain and with an older build. HSE06 relaxed the atoms to 0.005 eV/Å without strain, and to 0.01 at each strain of the series. DD-r²SCAN and r²SCAN each moved the atoms again, without strain. Each method has its own lattice and elastic constants, and its cutoff's middle is 510 eV in HSE06, 570 eV in DD-r²SCAN and 570 eV in r²SCAN. DD-r²SCAN is a dielectric-dependent global hybrid on r²SCAN, whose 26.5% of exact exchange is the inverse of r²SCAN's optical permittivity. G₀W₀ gives only the slope of the host's gap, on r²SCAN's orbitals and lattice and among 4×2×2 k-points, and warned that its gap or screening isn't converged. Each relaxed cell was searched for lower electronic states, with an open shell's net spin held. A strained one starts from the unstrained structure and magnetic order, so another form may come lower under strain. Dipoles come from the stress less the perfect supercell's, averaged over the defect's own symmetry. Charged formation energies have Kumagai and Oba's correction, with r²SCAN's static permittivity and its slope in the strain. Their dipoles take the band edge's own slope, in place of the program's estimated offset.", "known_error": "Against measurements, and as a share of their mean size, HSE06 missed the volumes of 12 dopants in Si, Ge, GaAs and diamond by 20% on average, the pressure shifts of 16 levels in Si, Ge, GaAs and InP by 19%, and the traceless dipoles of 6 defects in Si and diamond by 26%, with every clear sign right. Most of those levels' shifts are largely the band's own. No other host was checked, and so no oxide or nitride.", "definitions": "Strain and stress are positive in tension. The conventional cell's a lies along x and its b in the plane of x and y, and tensors are listed as xx, yy, zz, yz, xz and xy. The elastic dipole is minus the formation energy's slope in the strain, with the atoms' chemical potentials fixed. The relaxation volume is that energy's slope in the pressure, where 1 Å³ is 6.24 meV/GPa. It's the crystal's change of volume at a fixed number of sites. An atom's listed neighbours are only its nearest, and may leave out bonds that are over about a tenth longer. A charged defect's values depend on where its electrons go, and have the Fermi level tied to the valence band's top unless they name the conduction band. Where a strain splits either edge, dipoles and slopes take its mean, while the series takes the highest valence state and the lowest conduction one. Under biaxial strain the crystal is a film on the named plane with a free face, and under uniaxial stress a bar along the named direction with free sides, both by linear elasticity. The values hold only for the printed form and its copies under the host's symmetry. Any form on an unlike site or along an unlike bond wasn't strained, though it can lie close in energy and have slopes of the other sign.", "notes": ["By the search it can also take the charge -2 and +5, at which it wasn't strained.", "All the methods share a supercell and k-point that needn't have the host's symmetry. Where an unpaired electron has nearly equal orbitals to choose from, that can pick one or turn the dipole.", "In HSE06 the correction for the charge's images gives +3 Å³ of the relaxation volume of the charge +4, which is less sure for that."], "host_crystal": {"space_group": "C2/m", "a_b_c_Å": {"HSE06": [12.279, 3.042, 5.808], "DD-r²SCAN": [12.163, 3.017, 5.77], "r²SCAN": [12.256, 3.04, 5.809]}, "β_in_HSE06_degrees": 103.8, "volume_per_atom_Å3": {"HSE06": 10.53, "DD-r²SCAN": 10.28, "r²SCAN": 10.51}, "bulk_modulus_GPa": {"HSE06": 181, "DD-r²SCAN": 197, "r²SCAN": 181}, "elastic_constants_in_HSE06_GPa": {"C11": 246, "C12": 127, "C13": 135, "C15": -19, "C22": 357, "C23": 81, "C25": 14, "C33": 358, "C35": 8, "C44": 52, "C46": 18, "C55": 76, "C66": 99}, "band_gap_eV": {"HSE06": 4.19, "DD-r²SCAN": 5.74, "r²SCAN": 3.02}, "gap_under_pressure_meV_per_GPa": {"HSE06": 46.3, "DD-r²SCAN": 44.7, "r²SCAN": 45.0, "G₀W₀": 53.8}, "dipole_to_add_per_unit_charge_for_the_conduction_band_in_HSE06_eV": [8.4, 7.8, 9.0, 0.0, -0.6, 0.0]}, "states": [{"charge": 4, "net_spin_μB": 0, "structure_in_HSE06": {"point_group_within_0.1_Å": "1", "in_words": "One C lies between the sites, with 3 O at 1.27 to 1.29 Å. One Ga lies between the sites, with 1 O at 1.83 Å, 2 O at 2.15 Å and 1 Ga at 2.58 Å. One O has 1 C at 1.29 Å and 1 Ga at 1.96 Å, and lies 0.53 Å from a site of O, which in the perfect crystal has 3 neighbours at a mean 1.91 Å. A site of Ga, which in the perfect crystal has 4 neighbours at a mean 1.84 Å, is empty, with 3 O at 1.53 to 1.75 Å from its middle. A site of O, which in the perfect crystal has 3 neighbours at a mean 1.87 Å, is empty, with 1 Ga at 1.64 Å and 1 Ga at 2.23 Å from its middle. The host's other largest moves are O by 0.72 Å, O by 0.46 Å, Ga by 0.38 Å and Ga by 0.34 Å.", "nearest_atoms_Å": ["Ga 1.35 -0.32 0.22", "O -2.19 0.46 -0.63", "C -1.12 -0.20 -0.37", "O -0.21 -0.46 -1.24", "O -0.94 -0.55 0.84", "Ga 0.56 2.14 0.25", "O 1.48 -2.11 0.55", "Ga -3.00 0.75 -2.40", "O 3.42 -0.62 -0.28", "Ga 3.64 0.88 0.94", "Ga -3.05 -0.90 1.05"]}, "Bader_charges_and_volumes_in_HSE06": "C +2.38 e and 2.5 Å³; Ga +1.17 e and 12.4 Å³; O -1.31 e and 11.9 Å³; the perfect host's Ga +2.01 e and 7.7 Å³; the perfect host's O -1.34 e and 12.4 Å³", "elastic_dipole_eV": {"HSE06": [11.2, 11.2, 13.5, 0.6, 4.3, 5.0], "DD-r²SCAN": [11.7, 11.3, 12.8, 0.6, 5.0, 5.3], "r²SCAN": [9.9, 9.9, 12.6, 0.4, 3.8, 4.9]}, "relaxation_volume_Å3": {"HSE06": 10.6, "DD-r²SCAN": 9.8, "r²SCAN": 9.5}, "relaxation_volume_with_the_Fermi_level_at_the_conduction_band_Å3": {"HSE06": 40.2, "DD-r²SCAN": 38.4, "r²SCAN": 38.4}, "slopes_of_the_formation_energy": {"meV_per_%_of_biaxial_strain": {"(0 0 1)": {"HSE06": -148, "DD-r²SCAN": -157, "r²SCAN": -125}}, "meV_per_%_of_strain_under_uniaxial_stress": {"[1 0 0]": {"HSE06": -51, "DD-r²SCAN": -60, "r²SCAN": -43}}}}, {"charge": 0, "net_spin_μB": 0, "structure_in_HSE06": {"point_group_within_0.1_Å": "m", "in_words": "One C has 1 O at 1.57 Å and 3 Ga at 1.94 to 1.98 Å, and lies 0.61 Å from a site of O, which in the perfect crystal has 3 neighbours at a mean 1.87 Å. The host's other largest moves are O by 0.63 Å.", "nearest_atoms_Å": ["C 0.00 0.00 0.00", "O 0.34 0.00 -1.54", "Ga 0.91 1.51 0.82", "Ga 0.91 -1.51 0.81", "Ga -1.96 0.00 0.30"]}, "Bader_charges_and_volumes_in_HSE06": "C -0.83 e and 11.2 Å³", "elastic_dipole_eV": {"HSE06": [11.3, 10.1, -5.1, 0.0, 0.2, 0.0], "DD-r²SCAN": [12.1, 10.6, -5.1, 0.0, 0.5, 0.0], "r²SCAN": [11.2, 10.0, -4.9, 0.0, 0.5, 0.0]}, "relaxation_volume_Å3": {"HSE06": 5.8, "DD-r²SCAN": 5.7, "r²SCAN": 5.8}, "slopes_of_the_formation_energy": {"meV_per_%_of_biaxial_strain": {"(0 0 1)": {"HSE06": -245, "DD-r²SCAN": -260, "r²SCAN": -243}}, "meV_per_%_of_strain_under_uniaxial_stress": {"[1 0 0]": {"HSE06": -100, "DD-r²SCAN": -109, "r²SCAN": -100}}}}, {"charge": -1, "net_spin_μB": 1, "structure_in_HSE06": {"point_group_within_0.04_Å": "m", "in_words": "One C has 3 Ga at 1.88 to 1.90 Å, and lies on a site of O, which in the perfect crystal has 3 neighbours at a mean 1.87 Å. The largest moments, in μB, are 0.65 on C.", "nearest_atoms_Å": ["C 0.00 0.00 0.00", "Ga 1.03 -1.53 0.33", "Ga 1.03 1.53 0.32", "Ga -1.89 0.00 -0.20"]}, "Bader_charges_and_volumes_in_HSE06": "C -1.30 e and 14.1 Å³", "elastic_dipole_eV": {"HSE06": [6.8, 10.5, 3.2, 0.0, 0.0, 0.0], "DD-r²SCAN": [7.2, 10.9, 3.5, 0.0, 0.0, 0.0], "r²SCAN": [6.9, 10.4, 3.1, 0.0, 0.2, 0.0]}, "relaxation_volume_Å3": {"HSE06": 6.1, "DD-r²SCAN": 5.9, "r²SCAN": 6.1}, "relaxation_volume_with_the_Fermi_level_at_the_conduction_band_Å3": {"HSE06": -1.3, "DD-r²SCAN": -1.2, "r²SCAN": -1.1}, "slopes_of_the_formation_energy": {"meV_per_%_of_biaxial_strain": {"(0 0 1)": {"HSE06": -154, "DD-r²SCAN": -159, "r²SCAN": -154}}, "meV_per_%_of_strain_under_uniaxial_stress": {"[1 0 0]": {"HSE06": -27, "DD-r²SCAN": -29, "r²SCAN": -29}}}}], "levels": [{"transition": "(+4/0)", "above_the_valence_band_eV": {"HSE06": 2.3, "DD-r²SCAN": 2.91, "r²SCAN": 1.34}, "growth_of_its_distance_from_the_valence_band_meV_per_GPa": {"HSE06": -8, "DD-r²SCAN": -6, "r²SCAN": -6}, "growth_of_its_distance_from_the_conduction_band_meV_per_GPa": {"HSE06": 54, "DD-r²SCAN": 51, "r²SCAN": 51}}, {"transition": "(0/-1)", "above_the_valence_band_eV": {"HSE06": 3.7, "DD-r²SCAN": 4.2, "r²SCAN": 2.6}, "growth_of_its_distance_from_the_valence_band_meV_per_GPa": {"HSE06": 2, "DD-r²SCAN": 1, "r²SCAN": 2}, "growth_of_its_distance_from_the_conduction_band_meV_per_GPa": {"HSE06": 44, "DD-r²SCAN": 44, "r²SCAN": 43}}], "agreement_of_the_methods": "Each of the defect's volumes and slopes has 3 methods. Of the 14 that aren't close to zero, they agree on every sign, and their range is a median 7% of the largest size. They agree on the order of the charges' volumes.", "series_in_HSE06": {"hydrostatic_pressure": {"volume_change_%": [-1.5, 0.0, 1.5], "pressure_GPa": [2.8, 0.0, -2.63], "band_gap_eV": [4.316, 4.19, 4.065], "charge_+4": {"change_in_formation_energy_meV": [179, 0, -192], "the_same_at_the_conduction_band_meV": [683, 0, -693], "mean_distance_from_C_to_its_3_nearest_O_Å": [1.279, 1.279, 1.28]}, "charge_0": {"change_in_formation_energy_meV": [98, 0, -97], "mean_distance_from_C_to_its_1_nearest_O_Å": [1.575, 1.575, 1.574]}, "charge_-1": {"change_in_formation_energy_meV": [104, 0, -104], "mean_distance_from_C_to_its_3_nearest_Ga_Å": [1.877, 1.885, 1.892]}, "(+4/0)_above_the_valence_band_eV": [2.283, 2.304, 2.328], "(0/-1)_above_the_valence_band_eV": [3.703, 3.698, 3.691]}, "biaxial_strain_on_(0 0 1)": {"strain_%": [-2.0, -1.0, 0.0, 1.0, 2.0], "stress_GPa": [-7.17, -3.62, 0.0, 3.62, 7.17], "volume_change_per_unit_strain": 1.39, "band_gap_eV": [4.386, 4.293, 4.19, 4.038, 3.861], "rise_of_the_valence_top_beyond_its_mean_slope_meV": [-2, -1, 0, 41, 98], "charge_+4": {"change_in_formation_energy_meV": [267, 141, 0, 0, 41], "the_same_at_the_conduction_band_meV": [1050, 552, 0, -608, -1276], "mean_distance_from_C_to_its_3_nearest_O_Å": [1.279, 1.279, 1.279, 1.28, 1.28]}, "charge_0": {"change_in_formation_energy_meV": [512, 250, 0, -243, -484], "mean_distance_from_C_to_its_1_nearest_O_Å": [1.583, 1.579, 1.575, 1.57, 1.565]}, "charge_-1": {"change_in_formation_energy_meV": [298, 152, 0, -197, -413], "mean_distance_from_C_to_its_3_nearest_Ga_Å": [1.865, 1.874, 1.885, 1.896, 1.907]}, "(+4/0)_above_the_valence_band_eV": [2.365, 2.331, 2.304, 2.243, 2.172], "(0/-1)_above_the_valence_band_eV": [3.483, 3.6, 3.698, 3.744, 3.769]}, "uniaxial_stress_along_[1 0 0]": {"strain_%": [-1.0, 0.0, 1.0], "stress_GPa": [-1.6, 0.0, 1.59], "volume_change_per_unit_strain": 0.39, "band_gap_eV": [4.221, 4.19, 4.157], "charge_+4": {"change_in_formation_energy_meV": [46, 0, -48], "the_same_at_the_conduction_band_meV": [170, 0, -180], "mean_distance_from_C_to_its_3_nearest_O_Å": [1.279, 1.279, 1.28]}, "charge_0": {"change_in_formation_energy_meV": [103, 0, -98], "mean_distance_from_C_to_its_1_nearest_O_Å": [1.578, 1.575, 1.571]}, "charge_-1": {"change_in_formation_energy_meV": [28, 0, -28], "mean_distance_from_C_to_its_3_nearest_Ga_Å": [1.881, 1.885, 1.888]}, "(+4/0)_above_the_valence_band_eV": [2.318, 2.304, 2.291], "(0/-1)_above_the_valence_band_eV": [3.622, 3.698, 3.767]}}, "run_times": ["HSE06 relaxation and search for lower states of the perfect supercell, in the DFT code (170 atoms): 29 s on one H200.", "HSE06 relaxation and search for lower states, in the DFT code, 3 runs (170 atoms): 26 to 32 s each on one H200.", "HSE06 relaxations and searches for lower states under strain of the perfect supercell, in the DFT code, 2 runs (170 atoms): 53 to 57 s each on one H200.", "HSE06 relaxations and searches for lower states under strain of the perfect supercell, in the DFT code (170 atoms): 91 s on one H100.", "HSE06 relaxations and searches for lower states under strain, in the DFT code, 2 runs (170 atoms): 167 to 206 s each on one H200.", "HSE06 relaxations and searches for lower states under strain, in the DFT code (170 atoms): 191 s on one H100.", "DD-r²SCAN relaxation and search for lower states of the perfect supercell, in the DFT code (170 atoms): 42 s on one H200.", "DD-r²SCAN relaxation and search for lower states, in the DFT code, 2 runs (170 atoms): 42 to 45 s each on one H200.", "DD-r²SCAN relaxation and search for lower states, in the DFT code (170 atoms): 40 s on one H100.", "r²SCAN relaxation and search for lower states of the perfect supercell, in the DFT code (170 atoms): 139 s on 8 vCPUs (AMD EPYC).", "r²SCAN relaxation and search for lower states, in the DFT code, 3 runs (170 atoms): 133 to 335 s each on 8 vCPUs (AMD EPYC)."]}